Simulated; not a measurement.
{"formula": "Zr4SnC3", "space_group": "P6_3/mmc", "property": "plasma frequency and Fermi velocity", "method": {"name": "r²SCAN", "program": "The DFT code and BoltzTraP2 26.3.1", "known_error": "In our tests on 28 metals, its plasma frequencies missed the measured ones by 13% in the median and were mostly too high, most of all in the magnets Fe and FeSn, at 1.7 and 2.6 times the measured."}, "notes": ["BoltzTraP2 interpolated the bands from 588 irreducible k-points. The sums over the Fermi surface are at 300 K, without spin–orbit coupling. The plasma frequency is Drude's, unscreened. All electrons are taken to have one mean free path λ, which isn't calculated. Correlations that make electrons heavier are left out."], "structure": {"cell": {"a": 3.367, "c": 25.408}, "sites": [["Zr", "4e", 0, 0, 0.1543], ["Zr", "4f", "1/3", "2/3", 0.0513], ["Sn", "2c", "1/3", "2/3", 0.25], ["C", "2a", 0, 0, 0], ["C", "4f", "1/3", "2/3", 0.6089]], "relaxed_in": "r²SCAN", "starting_structure": "a guess, made by putting other elements into another crystal's structure, and relaxing or resizing it with learned potentials"}, "values": {"plasma_frequency_eV": 3.94, "rms_fermi_velocity_1e5_m_per_s": 5.8, "resistivity_times_mean_free_path_1e-16_ohm_m2": 20.1, "lowest_plasma_frequency_eV": 3.71, "highest_plasma_frequency_eV": 4.05, "resistivity_times_mean_free_path_along_best_axis_1e-16_ohm_m2": 19.3, "resistivity_times_mean_free_path_along_worst_axis_1e-16_ohm_m2": 21.9}, "ground_state": {"method": "r²SCAN", "program": "dft", "energy_above_hull_meV_per_atom": 0, "magnetic_order": "none"}, "notes_on_the_results": {"notes": ["The plasma frequency is 4.05 eV in the ab plane and 3.71 along c, with a root mean square of 3.94. On their own k-mesh, these sums have 0.27 states per eV and atom at the Fermi level.", "The resistivity times λ is 19.3 × 10⁻¹⁶ Ω m² in the ab plane and 21.9 along c, with a harmonic mean of 20.1."]}, "run_times": {"this_property": ["r²SCAN single point with band energies, 7 runs (16 atoms, 288 k-points): from 11 s (bands at 48 k-points) to 31 s (bands at 320 k-points) on 16 vCPUs (AMD EPYC), summing to 2.7 min.", "BoltzTraP2, band interpolation and Boltzmann transport, 4 runs (16 atoms, 7 bands): from 4 s (84 irreducible k-points) to 7 s (588 irreducible k-points) on 4 vCPUs (AMD EPYC), summing to 22 s.", "Together these used 44 vCPU-minutes."]}}